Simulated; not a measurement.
{"formula": "Ag6InO8(NO3)", "space_group": "Fmm2", "property": "Bader charges", "method": {"name": "r²SCAN, with Bader's analysis of the density", "program": "our DFT code", "known_error": "In our tests on over 100 crystals, our DFT code's and VASP's mean charges of an element differed by 0.01 e in the median, and by about 0.3 e at most, in perchlorates, where our DFT code's match a calculation with all the electrons."}, "notes": ["Sites are numbered by element in the order of the structure's list, and are given only where an element's atoms differ by 0.05 e or more.", "A Bader charge is not an oxidation state: in a salt it's usually smaller, and in an alloy it also counts how the atoms share the space.", "Our own script averages the atoms' charges, and gives any maximum of the density on a bond between two like atoms of a non-metal or metalloid to those atoms.", "Electrons between the atoms, as in an electride, count as an atom's unless the density has a maximum there.", "The remaining notes are on the crystal's structure and ground state.", "Without a U, r²SCAN can turn an insulating oxide or halide with moments into a metal.", "r²SCAN can give a metal moments that are too large, or that the real one lacks, and can choose the wrong order."], "structure": {"cell": {"a": 9.546, "b": 10.032, "c": 10.116}, "sites": [["Ag", "8b", 0.25, 0.25, 0], ["Ag", "8c", 0, 0.2459, 0.2449], ["Ag", "8d", 0.2463, 0, 0.7521], ["In", "4a", 0, 0, 0.4985], ["N", "4a", 0, 0, 0.0165], ["O", "4a", 0, 0, 0.1407], ["O", "8c", 0, 0.1084, 0.9559], ["O", "16e", 0.1406, 0.1344, 0.6333], ["O", "16e", 0.1421, 0.1345, 0.3661]], "relaxed_in": "r²SCAN", "starting_structure": "a guess, made by putting other elements into another crystal's structure, and relaxing or resizing it with learned potentials"}, "values": {"mean_charges_e": {"Ag": 1.07, "In": 1.96, "N": 0.87, "O": -0.84}, "charges_of_unlike_sites_e": {"Ag1": 1.1, "Ag2": 1.04, "Ag3": 1.08, "O1": -0.6, "O2": -0.59, "O3": -0.94, "O4": -0.93}, "mean_basin_volumes_Å3": {"Ag": 15.6, "In": 12.2, "N": 5.8, "O": 11.9}}, "ground_state": {"method": "r²SCAN", "program": "our DFT code", "energy_above_hull_meV_per_atom": 0, "magnetic_order": "antiferromagnetic"}, "run_times": {"this_property": ["Our DFT code, r²SCAN single point with Bader charges (19 atoms, 7×7×7 k-mesh, spin-polarised): 72 s on 16 vCPUs (AMD EPYC)."]}}